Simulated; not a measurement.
{"title": "Ordered monolayers of R–PO(OH)₂ (R = benzyl) on bare Mo(110)", "method": "Plane-wave PAW DFT in VASP 6.6.1, at 0 K with no vibrations. rev-vdW-DF2 relaxed the structures, and r²SCAN+rVV10, optB88-vdW and BEEF-vdW are single points on those. The three vdW-DFs use VASP's recommended PAW datasets at 500 eV, and r²SCAN+rVV10 harder ones at 600 eV. The single points have real-space projectors, a dipole correction and on a metal a finer mesh of k-points than the relaxations. Smearing is Gaussian, of 0.15 eV on a metal and otherwise 0.03, and energies are extrapolated to none. At each density, rigid molecules with extended chains were packed from random starts, the learned potential PET-MAD-S with D3 relaxed and varied the best of those, and DFT relaxed the lowest few. The free molecule is the lowest of up to four conformers, with its chain extended. A second search on the potential began from the lowest arrangements of the heads and their protons that it had found with ethyl tails. Further searches started with a ring lying flat on the face, and at each density also with an upright molecule beside it. That one had to stay bound to the face.", "known_errors": "This kind of calculation missed our marks against measured monolayers, each of which was compared at its measured density, or else at the one with the lowest energy per molecule. For 33 layers the change of work function was off by 0.5 to 0.6 eV (69 to 87%, by the functional), mostly too negative, which is about as poor as guessing one value. Only 8 of those were measured from a clean face, and there rev-vdW-DF2 was off by 0.4 eV (56%). The tilts of 22 were off by 23° (109%), mostly too large. The thicknesses of 13 were off by 18%, and the densities of 18 by 19%, both mostly too small. The energies are unchecked. A second, harder search of 55 random layers found a packing over 0.1 eV lower for 3 of them, by up to 0.3 eV (16%). It moved their changes of work function, which depend strongly on the packing, by about 0.14 eV (12%) on average, and by up to 1.6 eV. Finer k-points moved 16 layers' energies by at most 0.02 eV (0.3% on average). The layer is a perfect crystal with at most three molecules in its cell, on a flat face. So small a cell can space the heads unevenly, which overstates a layer's crowding. A real layer has disordered chains, domains and pinholes, and may rebuild the face, as thiolates do on Cu, Ag and Au by binding adatoms. The search started from the stated form of the head, with acidic protons free to move, so another form may be lower. No barrier to forming the layer, or to its falling apart, was calculated. The energies leave out the entropy that a gas loses on binding, and any solvent, so they don't by themselves say which density forms. ", "face": {"name": "bare Mo(110)", "made": "The slab was cut from the bulk crystal, with 4 atomic layers. The lowest 2 are held at the bulk's places. It keeps the lattice constants of r²SCAN+rVV10, and was relaxed again in each layer's own cell."}, "molecule": {"formula": "C₇H₉O₃P", "smiles": "OP(=O)(O)Cc1ccccc1", "R": "benzyl"}, "equation": "R–PO(OH)₂ → RPO₃H* + ½ H₂", "notation": "* marks what is on the face, and a negative energy is downhill from the clean face and the gas. A tilt is from the face's normal, and the thickness runs from the clean face's highest atom to each molecule's highest, both other than H, and is averaged over the cell's molecules. The change of work function is that of the vacuum level over the face, against that under the slab.", "layers": [{"molecules_per_nm²": 4.77, "area_per_molecule_Å²": 21.0, "molecules_in_the_cell": 2, "k_points": "5×8", "energy_of_the_equation_per_molecule_eV": {"rev-vdW-DF2": -2.99, "r²SCAN+rVV10": -3.23, "optB88-vdW": -3.26, "BEEF-vdW": -2.21}, "energy_per_area_in_rev-vdW-DF2_eV_per_nm²": -14.3, "change_of_work_function_eV": {"rev-vdW-DF2": -2.33, "r²SCAN+rVV10": -2.39, "optB88-vdW": -2.31, "BEEF-vdW": -2.15}, "work_function_of_the_clean_slab_eV": {"rev-vdW-DF2": 4.83, "r²SCAN+rVV10": 4.76, "optB88-vdW": 4.85, "BEEF-vdW": 4.79}, "tilt_of_each_tail_degrees": [44, 36], "thickness_Å": 8.0, "each_molecule's_bonds_to_the_face_Å": ["O–Mo 2.14, O–Mo 2.23, O–Mo 2.45", "O–Mo 2.16, O–Mo 2.19"], "packings_relaxed_with_the_potential": 237, "DFT's_other_packings_above_it_eV_per_molecule": [0.02, 0.06, 0.06, 0.14]}, {"molecules_per_nm²": 4.09, "area_per_molecule_Å²": 24.5, "molecules_in_the_cell": 2, "k_points": "4×9", "energy_of_the_equation_per_molecule_eV": {"rev-vdW-DF2": -3.19, "r²SCAN+rVV10": -3.42, "optB88-vdW": -3.46, "BEEF-vdW": -2.53}, "energy_per_area_in_rev-vdW-DF2_eV_per_nm²": -13.0, "change_of_work_function_eV": {"rev-vdW-DF2": -1.8, "r²SCAN+rVV10": -1.87, "optB88-vdW": -1.77, "BEEF-vdW": -1.66}, "work_function_of_the_clean_slab_eV": {"rev-vdW-DF2": 4.84, "r²SCAN+rVV10": 4.77, "optB88-vdW": 4.85, "BEEF-vdW": 4.8}, "tilt_of_each_tail_degrees": [39, 53], "thickness_Å": 7.5, "each_molecule's_bonds_to_the_face_Å": ["O–Mo 2.20, O–Mo 2.24", "O–Mo 2.24, O–Mo 2.24, O–Mo 2.28, O–Mo 2.29"], "packings_relaxed_with_the_potential": 238, "DFT's_other_packings_above_it_eV_per_molecule": [0.04, 0.1, 0.13]}, {"molecules_per_nm²": 3.58, "area_per_molecule_Å²": 28.0, "molecules_in_the_cell": 1, "k_points": "7×9", "energy_of_the_equation_per_molecule_eV": {"rev-vdW-DF2": -3.08, "r²SCAN+rVV10": -3.32, "optB88-vdW": -3.33, "BEEF-vdW": -2.4}, "energy_per_area_in_rev-vdW-DF2_eV_per_nm²": -11.0, "change_of_work_function_eV": {"rev-vdW-DF2": -2.19, "r²SCAN+rVV10": -2.28, "optB88-vdW": -2.16, "BEEF-vdW": -2.04}, "work_function_of_the_clean_slab_eV": {"rev-vdW-DF2": 4.83, "r²SCAN+rVV10": 4.76, "optB88-vdW": 4.84, "BEEF-vdW": 4.79}, "tilt_of_each_tail_degrees": [67], "thickness_Å": 7.0, "each_molecule's_bonds_to_the_face_Å": ["O–Mo 2.20, O–Mo 2.22, O–Mo 2.33"], "packings_relaxed_with_the_potential": 237, "DFT's_other_packings_above_it_eV_per_molecule": [0.04, 0.11]}], "between_the_densities": {"molecules_per_nm²_with_the_lowest_energy_per_molecule": {"rev-vdW-DF2": 4.09, "r²SCAN+rVV10": 4.09, "optB88-vdW": 4.09, "BEEF-vdW": 4.09}, "one_density_is_within_0.05_eV_of_the_lowest_in_every_method": true, "energy_of_each_added_molecule_eV": {"from 3.58 to 4.09 per nm²": {"rev-vdW-DF2": -3.9, "r²SCAN+rVV10": -4.2, "optB88-vdW": -4.4, "BEEF-vdW": -3.5}, "from 4.09 to 4.77 per nm²": {"rev-vdW-DF2": -1.8, "r²SCAN+rVV10": -2.0, "optB88-vdW": -2.1, "BEEF-vdW": -0.3}}, "note": "An added molecule's energy is a small difference between two layers, which magnifies their errors several times."}, "structure_of_one_layer": {"molecules_per_nm²": 4.77, "cell_Å": [[0.0, 7.701, 0.0], [-5.446, 0.0, 0.0], [0.0, 0.0, 36.0]], "atoms_Å": ["Mo -1.82 1.28 1.00 held", "Mo -0.91 2.57 3.22 held", "Mo -0.01 3.86 5.44", "Mo -4.51 5.14 7.60", "Mo -2.72 3.85 1.00 held", "Mo -1.82 5.13 3.22 held", "Mo -0.91 6.42 5.48", "Mo 0.01 -0.02 7.60", "Mo -3.63 6.42 1.00 held", "Mo -2.72 0.00 3.22 held", "Mo -1.82 1.28 5.46", "Mo -0.93 2.55 7.65", "Mo -4.54 1.28 1.00 held", "Mo -3.63 2.57 3.22 held", "Mo -2.72 3.85 5.45", "Mo -1.81 5.15 7.67", "Mo 0.00 3.85 1.00 held", "Mo -4.54 5.13 3.22 held", "Mo -3.61 6.42 5.45", "Mo -2.71 0.02 7.67", "Mo -0.91 6.42 1.00 held", "Mo 0.00 0.00 3.22 held", "Mo -4.55 1.27 5.46", "Mo -3.66 2.56 7.57", "O -1.06 2.47 9.78", "P -2.37 1.93 10.37", "O -2.59 0.43 10.09", "O -3.68 2.66 9.79", "C -2.32 2.45 12.10", "C -3.31 2.00 13.14", "C -4.48 1.30 12.86", "C -5.36 0.96 13.90", "C -5.08 1.30 15.22", "C -3.90 1.99 15.51", "C -3.03 2.34 14.48", "H -3.93 3.67 9.97", "H -2.38 3.56 12.00", "H -1.30 2.26 12.44", "H -4.71 0.99 11.83", "H -6.27 0.40 13.68", "H -5.77 1.03 16.02", "H -3.66 2.27 16.54", "H -2.11 2.90 14.70", "O 0.95 5.01 9.75", "P -0.32 5.57 10.43", "O -1.67 5.12 9.86", "O -0.23 7.16 10.33", "C -0.01 5.02 12.13", "C -0.88 5.36 13.30", "C -0.43 4.97 14.57", "C -1.15 5.29 15.72", "C -2.36 5.98 15.61", "C -2.83 6.35 14.35", "C -2.10 6.05 13.20", "H -1.19 7.55 10.27", "H 1.02 5.37 12.32", "H 0.09 3.92 12.03", "H 0.51 4.42 14.65", "H -0.77 4.98 16.70", "H -2.94 6.23 16.50", "H -3.77 6.90 14.27", "H -2.46 6.37 12.22"]}, "run_times": ["rev-vdW-DF2 relaxation of a molecule in VASP, with the learned potential PET-MAD-S choosing the steps, 4 runs (20 atoms): 367 to 584 s each on 32 vCPUs (AMD EPYC).", "single points of a molecule in VASP, in rev-vdW-DF2, optB88-vdW, BEEF-vdW (20 atoms): 721 s on 32 vCPUs (AMD EPYC).", "single points of a molecule in VASP, in r²SCAN+rVV10 (20 atoms): 303 s on 32 vCPUs (AMD EPYC).", "rev-vdW-DF2 relaxation of a molecule in VASP, with the learned potential PET-MAD-S choosing the steps (2 atoms): 160 s on 8 vCPUs (AMD EPYC).", "single points of a molecule in VASP, in rev-vdW-DF2, optB88-vdW, BEEF-vdW (2 atoms): 206 s on 8 vCPUs (AMD EPYC).", "single points of a molecule in VASP, in r²SCAN+rVV10 (2 atoms): 183 s on 8 vCPUs (AMD EPYC).", "search over packings with the learned potential PET-MAD-S and D3, 15 runs (48 to 70 atoms): 337 to 930 s each on 32 vCPUs (AMD EPYC, Intel Xeon).", "rev-vdW-DF2 relaxation in VASP, with the learned potential PET-MAD-S choosing the steps, 9 runs (62 to 66 atoms): 1,375 to 3,646 s each on 32 vCPUs (AMD EPYC, Intel Xeon).", "rev-vdW-DF2 relaxation in VASP, with the learned potential PET-MAD-S choosing the steps, 11 runs (16 to 35 atoms): 692 to 3,327 s each on 16 vCPUs (AMD EPYC, Intel Xeon).", "single points in VASP, in rev-vdW-DF2, optB88-vdW, BEEF-vdW, 3 runs (62 to 66 atoms): 2,562 to 3,634 s each on 32 vCPUs (AMD EPYC, Intel Xeon).", "single points in VASP, in rev-vdW-DF2, optB88-vdW, BEEF-vdW, 7 runs (16 to 35 atoms): 1,659 to 5,323 s each on 16 vCPUs (AMD EPYC, Intel Xeon).", "single points in VASP, in r²SCAN+rVV10, 6 runs (16 to 66 atoms): 2,423 to 10,653 s each on 32 vCPUs (AMD EPYC).", "single points in VASP, in rev-vdW-DF2, with spin, 2 runs (62 to 66 atoms): 796 to 1,105 s each on 32 vCPUs (AMD EPYC).", "search over packings with the learned potential PET-MAD-S and D3, 7 runs (28 to 35 atoms): 174 to 466 s each on 16 vCPUs (AMD EPYC, Intel Xeon).", "single points in VASP, in rev-vdW-DF2, with spin (35 atoms): 852 s on 16 vCPUs (Intel Xeon)."]}